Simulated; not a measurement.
{"formula": "BaBiAtO6", "space_group": "P312", "property": "effective masses", "method": {"name": "r²SCAN without spin–orbit coupling or phonons, as the bare bands' conductivity masses, averaged over each edge's carriers at 300 K", "program": "The DFT code and BoltzTraP2 26.3.1"}, "notes": ["A carrier's mass is the harmonic mean over directions.", "The distance to the next band is the least at one k-point, among the states within 0.1 eV of the edge.", "Spin–orbit coupling on its heavy atoms can change the masses markedly.", "Coordinates of k are in the reciprocal axes of the conventional cell.", "The remaining notes are on the crystal's structure and ground state.", "Nearly all the compounds of At from which the hull is built are copies of like elements' compounds, so a missing competing phase is likelier than usual.", "Spin–orbit coupling, left out unless a result names it, is strong in At. In our r²SCAN tests it raised four astatides' formation energies by 0.2 eV per At atom, lowered KAtF₄'s by as much, and narrowed the astatides' gaps by up to 0.9 eV."], "caution": "Some of these results are doubtful; see the notes after them.", "structure": {"cell": {"a": 5.74, "c": 5.669}, "sites": [["Ba", "1a", 0, 0, 0], ["Bi", "1d", "1/3", "2/3", 0.5], ["At", "1f", "2/3", "1/3", 0.5], ["O", "6l", 0.007, 0.3841, 0.7067]], "relaxed_in": "r²SCAN", "starting_structure": "a guess, made by putting other elements into another crystal's structure, with its cell estimated from like compounds, by learned potentials and a fit to DFT's volumes"}, "values": {"electron_mass_mₑ": 2.4, "electron_masses_by_direction_mₑ": {"in the ab plane": 3.5, "along c": 1.5}, "electron_density_of_states_mass_mₑ": 2.3, "effective_density_of_conduction_states_at_300_K_per_cm3": 8.9e+19, "conduction_bottom_at": "Γ", "distance_to_the_next_conduction_band_eV": 1.34, "hole_mass_mₑ": 7.0, "hole_masses_by_direction_mₑ": {"in the ab plane": 5.0, "along c": 36}, "hole_density_of_states_mass_mₑ": 9.1, "effective_density_of_valence_states_at_300_K_per_cm3": 6.8e+20, "valence_top_at": "near k = (0.66, −0.33, 0.49)", "distance_to_the_next_valence_band_eV": 0.95}, "ground_state": {"method": "r²SCAN", "program": "dft", "energy_above_hull_meV_per_atom": 32, "magnetic_order": "none"}, "notes_on_the_results": {"notes": ["The remaining notes are on the crystal's structure and ground state.", "Without spin–orbit coupling, a wide gap in r²SCAN of an oxide of Bi is typically within about 10% of the measured edge of absorption."], "on_the_method": {"known_error": "We have no test on bands as narrow as its holes', whose masses depend strongly on the functional, and whose real carriers often hop as small polarons, while in our tests the electrons' masses of 12 semiconductors were 8% off HSE06's."}}, "run_times": {"this_property": ["r²SCAN single point with band energies, 2 runs (9 atoms, 4×4×4 k-mesh): 10 s (bands at 1 k-point) and 23 s (bands at 52 k-points) on 4 vCPUs (Intel Xeon).", "r²SCAN single point with band energies, 3 runs (9 atoms, 4×4×4 k-mesh): from 15 s (bands at 210 k-points) to 23 s (bands at 320 k-points) on 16 vCPUs (Intel Xeon), summing to 61 s.", "BoltzTraP2, band interpolation and Boltzmann transport (9 atoms, 2 bands, 222 irreducible k-points): 2 s on 4 vCPUs (AMD EPYC).", "Together these used 19 vCPU-minutes."]}}